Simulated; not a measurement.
{"series": "The ideal strength of rock-salt crystals in biaxial tension in (1 0 0)", "what_changes": "the crystal", "about": "These values are gathered from the members' own records, and the series may have further members that aren't given here. A pair of members is compared in the methods that have both. The methods disagree on it if two put it in opposite orders, each by more than any stated margin, and it's otherwise too close to tell if one is within that margin. Signs are counted likewise. A percentage is null where the mean size is within the margin. Agreement between methods doesn't show that they're right.", "quantities": [{"quantity": "the peak stress, in GPa", "methods_and_checks": ["The ideal strength is the first peak of the true stress against the engineering strain, along a path that keeps the cell's periodicity and the symmetry that the load leaves. It is an upper bound for a crystal with no defects, and real ones usually fail far below it. Each functional followed its own path in VASP 6.6.1 (a patched build). Values of this sort haven't been checked against measurements."], "members": [{"member": "rock-salt TiN", "note": "In r²SCAN the path becomes unstable at about 5.6% strain and 26.8 GPa, which is 66% of its highest stress, by a soft phonon at q = (0, 0.5, -0.5). Beyond that the crystal would leave this path. It may fail there, or turn into a less symmetric form that carries more, which wasn't followed.", "r2SCAN": 40.4, "PBEsol": 41.8, "RPBE": 34.3}, {"member": "rock-salt ZrN", "note": "In r²SCAN the path becomes unstable at about 8.0% strain and 29.7 GPa, which is 85% of its highest stress, by a soft phonon at q = (0, 0.5, -0.5). Beyond that the crystal would leave this path. It may fail there, or turn into a less symmetric form that carries more, which wasn't followed.", "r2SCAN": 35.0, "PBEsol": 36.4, "RPBE": 30.3}, {"member": "rock-salt NbN", "note": "In r²SCAN this structure is unstable, or nearly so, even with no load: its lowest phonon is 10.63i THz at q = (1, 0, 0), and its stiffness's least eigenvalue 65 GPa. So the values are those of a crystal that may distort only as far as its cell and symmetry allow.", "r2SCAN": 39.6, "PBEsol": 41.5, "RPBE": 34.2}], "agreement": {"margin": 0.2, "all methods": {"on_each_member's_sign": {"agree": 3, "disagree": 0}, "on_each_pair's_order": {"agree": 2, "disagree": 0, "too_close_to_tell": 1}}, "PBEsol against r2SCAN": {"on_each_member's_sign": {"agree": 3, "disagree": 0}, "on_each_pair's_order": {"agree": 3, "disagree": 0}, "mean_difference": 1.57, "mean_absolute_difference_as_percent_of_the_mean_size": 4.1, "mean_absolute_difference_in_changes_between_members_as_percent_of_their_mean_size": 9.3}, "RPBE against r2SCAN": {"on_each_member's_sign": {"agree": 3, "disagree": 0}, "on_each_pair's_order": {"agree": 2, "disagree": 0, "too_close_to_tell": 1}, "mean_difference": -5.4, "mean_absolute_difference_as_percent_of_the_mean_size": 14.1, "mean_absolute_difference_in_changes_between_members_as_percent_of_their_mean_size": 25.9}}}, {"quantity": "the strain at the peak, in per cent", "methods_and_checks": ["The ideal strength is the first peak of the true stress against the engineering strain, along a path that keeps the cell's periodicity and the symmetry that the load leaves. It is an upper bound for a crystal with no defects, and real ones usually fail far below it. Each functional followed its own path in VASP 6.6.1 (a patched build). Values of this sort haven't been checked against measurements."], "members": [{"member": "rock-salt TiN", "note": "In r²SCAN the path becomes unstable at about 5.6% strain and 26.8 GPa, which is 66% of its highest stress, by a soft phonon at q = (0, 0.5, -0.5). Beyond that the crystal would leave this path. It may fail there, or turn into a less symmetric form that carries more, which wasn't followed.", "r2SCAN": 16.0, "PBEsol": 16.0, "RPBE": 16.0}, {"member": "rock-salt ZrN", "note": "In r²SCAN the path becomes unstable at about 8.0% strain and 29.7 GPa, which is 85% of its highest stress, by a soft phonon at q = (0, 0.5, -0.5). Beyond that the crystal would leave this path. It may fail there, or turn into a less symmetric form that carries more, which wasn't followed.", "r2SCAN": 14.0, "PBEsol": 14.0, "RPBE": 14.0}, {"member": "rock-salt NbN", "note": "In r²SCAN this structure is unstable, or nearly so, even with no load: its lowest phonon is 10.63i THz at q = (1, 0, 0), and its stiffness's least eigenvalue 65 GPa. So the values are those of a crystal that may distort only as far as its cell and symmetry allow.", "r2SCAN": 14.0, "PBEsol": 14.0, "RPBE": 14.0}], "agreement": {"margin": 2.0, "all methods": {"on_each_member's_sign": {"agree": 3, "disagree": 0}, "on_each_pair's_order": {"agree": 0, "disagree": 0, "too_close_to_tell": 3}}, "PBEsol against r2SCAN": {"on_each_member's_sign": {"agree": 3, "disagree": 0}, "on_each_pair's_order": {"agree": 0, "disagree": 0, "too_close_to_tell": 3}, "mean_difference": 0.0, "mean_absolute_difference_as_percent_of_the_mean_size": 0.0, "mean_absolute_difference_in_changes_between_members_as_percent_of_their_mean_size": null}, "RPBE against r2SCAN": {"on_each_member's_sign": {"agree": 3, "disagree": 0}, "on_each_pair's_order": {"agree": 0, "disagree": 0, "too_close_to_tell": 3}, "mean_difference": 0.0, "mean_absolute_difference_as_percent_of_the_mean_size": 0.0, "mean_absolute_difference_in_changes_between_members_as_percent_of_their_mean_size": null}}}]}